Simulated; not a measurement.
{"formula": "Cs2EuH4", "space_group": "I4/mmm", "property": "magnetic ground state among collinear orders", "method": {"name": "r²SCAN+rVV10", "program": "dft", "known_error": "On compounds whose moments are Eu's in our tests, it told rightly whether a magnet has a net moment or is an antiferromagnet in 40 of 65, gave a net moment to 25 of the 51 antiferromagnets, and gave moments to all 6 that have no magnetic order. Its competing phases and elements may have used any of our builds. Put on one zero, their energies agreed within 0.13 meV per atom in nine of ten, but about one magnetic run in fifty ended in another state."}, "notes": ["The moments are spins alone, and a site's is that within a sphere whose radius is about 0.4 of its atom's shortest bond.", "r²SCAN can make the volume of a compound of divalent Eu 5% too small.", "r²SCAN puts europium's filled 4f states too high, so the real gap may be much wider than r²SCAN's."], "caution": "Some of these results are doubtful; see the notes after them.", "values": {"magnetic_order": "antiferromagnetic", "kind_of_order_is_decided_in_this_method": true, "net_moment_μB_per_formula_unit": 0.0, "site_moments_μB": {"Eu": [6.66, -6.66]}, "list_of_orders": [{"order": "the ground state's order (spins opposed in all of the Eu–Eu pairs at 4.71 Å and half at 8.47 Å)", "energy_meV_per_magnetic_atom": -4.9}, {"order": "spins opposed in half of the Eu–Eu pairs at 4.71 Å and half at 8.47 Å", "energy_meV_per_magnetic_atom": -1.7}, {"order": "parallel spins", "energy_meV_per_magnetic_atom": 0}, {"order": "spins opposed in none of the Eu–Eu pairs at 4.71 Å and all at 8.47 Å", "energy_meV_per_magnetic_atom": 0.8}]}, "structure": {"cell": {"a": 4.71, "c": 15.586}, "sites": [["Cs", "4e", 0, 0, 0.3512], ["Eu", "2a", 0, 0, 0], ["H", "4c", 0, 0.5, 0], ["H", "4e", 0, 0, 0.1549]], "relaxed_in": "r²SCAN+rVV10", "starting_structure": "a guess, made by putting other elements into another crystal's structure, and relaxing or resizing it with learned potentials"}, "ground_state": {"method": "r²SCAN+rVV10", "program": "dft", "energy_above_hull_meV_per_atom": 56}, "notes_on_the_results": {"notes": ["By their coarse meshes of k-points, the list's energies can be several meV off.", "Spins are opposed in all of the Eu–Eu pairs at 4.71 Å and in none at 6.66 Å. The spins form alternating (110) layers, 3.3 Å apart.", "This is the lowest state found from four collinear starts. The list's distances and energies, per Eu, are from rougher runs with fewer k-points, on the structure relaxed from parallel spins. With the full k-points, and relaxed only where that promised a gain, this state lies 4.9 meV per Eu below parallel spins. Relaxing this order promised next to no gain, so its structure is the one to which the parallel start relaxed."]}}